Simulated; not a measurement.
{"formula": "Gd9Bi5O5", "space_group": "P4/n", "property": "magnetic ground state among collinear orders", "method": {"name": "r²SCAN", "program": "dft", "known_error": "On compounds whose moments are Gd's in our tests, it told rightly whether a magnet has a net moment or is an antiferromagnet in 74 of 88, and gave a net moment to 14 of the 68 antiferromagnets. Its competing phases and elements may have used any of our builds. Put on one zero, their energies agreed within 0.13 meV per atom in nine of ten, but about one magnetic run in fifty ended in another state."}, "notes": ["The moments are spins alone, and a site's is that within a sphere whose radius is about 0.4 of its atom's shortest bond.", "A label such as Gd1 counts that element's sites, in the structure's order.", "The values with spin–orbit coupling rest on a further run, with no atom moved and the spins started along c. All the others leave it out.", "r²SCAN can choose the wrong magnetic order in a metal."], "caution": "Some of these results are doubtful; see the notes after them.", "structure": {"origin_choice": 2, "cell": {"a": 10.086, "c": 9.049}, "sites": [["Gd", "2c", 0.25, 0.25, 0.1768], ["Gd", "8g", 0.0239, 0.1673, 0.5022], ["Gd", "8g", 0.0445, 0.6449, 0.1617], ["Bi", "2c", 0.25, 0.25, 0.8172], ["Bi", "8g", 0.0549, 0.6545, 0.8013], ["O", "2c", 0.25, 0.25, 0.4349], ["O", "8g", 0.0237, 0.6294, 0.414]], "relaxed_in": "r²SCAN", "starting_structure": "a guess, made by putting other elements into another crystal's structure, and relaxing or resizing it with learned potentials"}, "values": {"magnetic_order": "antiferromagnetic", "kind_of_order_is_decided_in_this_method": false, "net_moment_μB_per_formula_unit": 0.0, "site_moments_μB": {"Gd1": [6.91, -6.91], "Gd2": [6.83, -6.83], "Gd3": [6.91, -6.91]}, "with_spin_orbit": {"sizes_of_spin_moments_μB": {"Gd": 6.85}}, "without_it_on_the_same_k_points": {"sizes_of_spin_moments_μB": {"Gd": 6.88}}, "list_of_orders": [{"order": "the ground state's order (spins opposed in none of the Gd2–Gd2 pairs at 3.41 Å, half at 3.43 Å, half of the Gd2–Gd3 pairs at 3.65 Å, half of the Gd2–Gd2 pairs at 4.09 Å and all at 4.85 Å)", "energy_meV_per_magnetic_atom": -3.3}, {"order": "spins opposed in half of the Gd2–Gd2 pairs at 3.41 Å, half at 3.43 Å, 1/4 of the Gd2–Gd3 pairs at 3.65 Å, 1/4 of the Gd2–Gd2 pairs at 4.09 Å and half at 4.85 Å", "energy_meV_per_magnetic_atom": -3.3}, {"order": "spins opposed in none of the Gd2–Gd2 pairs at 3.41 Å, half at 3.43 Å, none of the Gd2–Gd3 pairs at 3.65 Å, half of the Gd2–Gd2 pairs at 4.09 Å and all at 4.85 Å", "energy_meV_per_magnetic_atom": -3.3}, {"order": "parallel spins", "energy_meV_per_magnetic_atom": 0}]}, "ground_state": {"method": "r²SCAN", "program": "dft", "energy_above_hull_meV_per_atom": 0}, "notes_on_the_results": {"notes": ["By their coarse meshes of k-points, the list's energies can be several meV off.", "The magnetic order is undecided, since the lowest states are too close to rank with confidence. One of them has a net moment of 6.9 μB per formula unit, and the values are for another. Spins are parallel out to 3.41 Å, and opposed in half of the Gd2–Gd2 pairs at 3.43 Å and in half of the Gd2–Gd3 pairs at 3.65 Å. The pairs that O bridges at over 140° are Gd–O–Gd at 4.86 Å (152°), all opposed.", "This is the lowest state found from 78 collinear starts. The list's distances and energies, per Gd, are from rougher runs with fewer k-points, on the structure relaxed from parallel spins. With the two compared states relaxed and with the full k-points, this state lies 5.4 meV per Gd below parallel spins. The list leaves out further states, from −3.3 up."]}}